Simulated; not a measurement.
{"formula": "BaPt2Cu3", "space_group": "P6/mmm", "property": "orbital make-up of the electronic states", "method": {"name": "r²SCAN, with Löwdin's projections of the states", "program": "our DFT code", "known_error": "In our tests on 61 crystals, our DFT code and VASP agreed within 0.05 eV on a centre and 1 point on a share nine times in ten, but another choice of orbitals often changes a share by 10 to 60% of itself, and typically moves a centre by 0.1 eV, or by 0.3 for an early metal's d and 0.7 for a metal's p."}, "notes": ["Our DFT code projects the states on free atoms' orbitals, made orthogonal by Löwdin's method, and our own script averages over energy, so counts and shares are approximate.", "A shell's centre is the mean energy of the middle 80% of its filled states, over all its element's atoms, and its marks are the means around their 10% and 90% points. Its count includes its share of the bonds, so a formally empty shell has one too.", "Energies are from the Fermi level, and states are counted down to −12 eV, or −17 for Ba 5p. A shell may have gaps between its marks, so its centre is a mean and needn't be a level. Weight in a distant band can pull a mark far out, and the centre too.", "Densities of states are of both spins, and are converged to about 5%, except beside narrow peaks and in dips. Those at the Fermi level are averaged over about 0.1 eV, so beside a steep edge they take in its tail.", "The empty d shell of Ba is projected on for the shares, and not for the counts.", "The d shell of Ba is wide enough to take in part of the neighbours' states, so its weight at the Fermi level can be too high.", "These states are calculated without spin–orbit coupling, which would split Ba 5p and Pt 5d."], "caution": "Some of these results are doubtful; see the notes after them.", "values": {"filled_shells": {"Ba 5p": {"electrons_per_atom": 6.0, "centre_eV": -13.0, "lower_mark_eV": -13.3, "upper_mark_eV": -11.5}, "Pt 5d": {"electrons_per_atom": 9.3, "centre_eV": -2.66, "lower_mark_eV": -4.5, "upper_mark_eV": -0.9}, "Cu 3d": {"electrons_per_atom": 9.8, "centre_eV": -2.55, "lower_mark_eV": -3.9, "upper_mark_eV": -1.4}}, "states_at_the_fermi_level_per_eV_per_atom": 0.26, "mean_states_per_eV_per_atom_in_ranges_from_the_fermi_level": {"−1.5 to 0 eV": 1.23, "−0.3 to 0 eV": 0.38, "0 to 0.3 eV": 0.29, "0 to 1.5 eV": 0.32}, "shares_at_the_fermi_level_percent": {"Pt 5d": 22, "Cu 3d": 15, "Ba 5d": 14, "the rest": 48}, "states_at_the_fermi_level_per_eV_per_atom_of_its_element": {"Ba 5d": 0.22, "Pt 5d": 0.17, "Cu 3d": 0.079}}, "structure": {"cell": {"a": 5.516, "c": 4.068}, "sites": [["Ba", "1a", 0, 0, 0], ["Pt", "2c", "1/3", "2/3", 0], ["Cu", "3g", 0.5, 0, 0.5]], "relaxed_in": "r²SCAN", "starting_structure": "a guess, made by putting other elements into a known structure and scaling its cell"}, "ground_state": {"method": "r²SCAN", "program": "our DFT code", "energy_above_hull_meV_per_atom": 130, "magnetic_order": "none"}, "notes_on_the_results": {"notes": ["Within 1.5 eV of the Fermi level the density of states, per eV and atom and averaged over about 0.1 eV, is highest (3.73) at −1.45 eV. It stays above half of that from −1.68 to −1.23 eV, which reaches beyond those 1.5 eV. Within 1.5 eV of the Fermi level it is lowest (0.21) at +0.70 eV.", "The rest of the states lies in shells that aren't named, such as most elements' outer s, or in no orbital, as between the atoms. At the Fermi level it is so large that the named shells are a poor description. Most metals' empty p shells aren't projected on, so their neighbours' counts and shares take in part of that weight."]}, "run_times": {"this_property": ["Our DFT code, r²SCAN single point with density of states, 2 runs (6 atoms, 576 k-points, 3,136-point k-mesh for the density of states): 32 to 34 s each on 4 vCPUs (AMD EPYC).", "Of these, the runs added for the analysis of the shells (methods run: r²SCAN) used 2.3 vCPU-minutes.", "Of these, the runs added for the analysis of the Fermi level (methods run: r²SCAN) used 2.1 vCPU-minutes.", "A calculation may also rest on runs that weren't added for it."]}}